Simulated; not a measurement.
{"formula": "MnHf3Se6", "space_group": "R-3", "property": "orbital make-up of the electronic states", "method": {"name": "r²SCAN, with Löwdin's projections of the states", "program": "our DFT code", "known_error": "In our tests on 61 crystals, our DFT code and VASP agreed within 0.05 eV on a centre and 1 point on a share nine times in ten, but another choice of orbitals often changes a share by 10 to 60% of itself, and typically moves a centre by 0.1 eV, or by 0.3 for an early metal's d and 0.7 for a metal's p."}, "notes": ["Our DFT code projects the states on free atoms' orbitals, made orthogonal by Löwdin's method, and our own script averages over energy, so counts and shares are approximate.", "A shell's centre is the mean energy of the middle 80% of its filled states, over all its element's atoms, and its marks are the means around their 10% and 90% points. Its count includes its share of the bonds, so a formally empty shell has one too.", "Energies are from the Fermi level, and states are counted down to −12 eV, or −17 for Hf 5d and Se 4p. A shell may have gaps between its marks, so its centre is a mean and needn't be a level. Weight in a distant band can pull a mark far out, and the centre too.", "Densities of states are of both spins, and are converged to about 5%, except beside narrow peaks and in dips. Those at the Fermi level are averaged over about 0.1 eV, so beside a steep edge they take in its tail.", "The rest of the states lies in shells that aren't named, such as most elements' outer s, or in no orbital, as between the atoms. Most metals' empty p shells aren't projected on, so their neighbours' counts and shares take in part of that weight.", "These states are calculated without spin–orbit coupling, which would split Hf 5d and Se 4p.", "The remaining notes are on the crystal's structure and ground state.", "Without a U, r²SCAN can turn an insulating sulfide or selenide with moments into a metal, as r²SCAN did GaV₄S₈ in our tests, though most such metals had no gap in HSE06 either.", "r²SCAN can give a metal moments that are too large, or that the real one lacks, and can choose the wrong order."], "structure": {"cell": {"a": 6.474, "c": 18.951}, "sites": [["Mn", "3a", 0, 0, 0], ["Hf", "3b", 0, 0, 0.5], ["Hf", "6c", 0, 0, 0.1664], ["Se", "18f", -0.0007, 0.3357, 0.9179]], "relaxed_in": "r²SCAN", "starting_structure": "a guess, made by putting other elements into a known structure and scaling its cell"}, "values": {"filled_shells": {"Mn 3d": {"electrons_per_atom": 5.4, "centre_eV": -3.63, "lower_mark_eV": -5.3, "upper_mark_eV": -1.7}, "Hf 5d": {"electrons_per_atom": 2.9, "centre_eV": null, "lower_mark_eV": null, "upper_mark_eV": -0.6}, "Se 4p": {"electrons_per_atom": 4.6, "centre_eV": -4.18, "lower_mark_eV": -6.0, "upper_mark_eV": -2.4}}, "states_at_the_fermi_level_per_eV_per_atom": 0.3, "mean_states_per_eV_per_atom_in_ranges_from_the_fermi_level": {"−1.5 to 0 eV": 0.14, "−0.3 to 0 eV": 0.26, "0 to 0.3 eV": 0.36, "0 to 1.5 eV": 0.56}, "shares_at_the_fermi_level_percent": {"Hf 5d": 70, "Se 4p": 16, "Mn 3d": 7, "the rest": 7}, "states_at_the_fermi_level_per_eV_per_atom_of_its_element": {"Mn 3d": 0.22, "Hf 5d": 0.7, "Se 4p": 0.078}}, "ground_state": {"method": "r²SCAN", "program": "our DFT code", "energy_above_hull_meV_per_atom": 8, "magnetic_order": "antiferromagnetic"}, "notes_on_the_results": {"notes": ["Part of Hf 5d lies far down, among the s bands, which pull its lower mark down to −11.2 eV, and can pull its centre too, which comes out at −4.23 eV, so neither is given as a value.", "Within 1.5 eV of the Fermi level the density of states, per eV and atom and averaged over about 0.1 eV, is highest (0.91) at +1.45 eV. Unaveraged, it is under 0.002, as in a gap or a very light band, from about −1.34 to −0.74 eV."]}, "run_times": {"this_property": ["Our DFT code, r²SCAN single point with density of states (20 atoms, 144 k-points, 792-point k-mesh for the density of states, spin-polarised): 5.0 min on 16 vCPUs (AMD EPYC)."]}}